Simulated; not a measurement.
{"material": "Pa-3 PtAs₂(100) on Pm-3m BaZrO₃(100)", "family": "junctions of semiconductors and insulators", "design": {"substrate": "BaZrO3", "film": "PtAs2", "fit": 1}, "method": "One abrupt interface between two stoichiometric slabs in vacuum, at 0 K, with the film strained to the substrate. Indices are on the axes of each space group's standard setting. Each crystal was relaxed beforehand in r²SCAN+rVV10 in VASP. The learned potential PET-MAD ranked its faces and endings, and with D3 chose the arrangement, and but for magnetic metals and some other magnets set the film's thinning and inner displacements and each slab's far face, which DFT holds as they are. r²SCAN+rVV10 in our DFT code (PAW, 480 eV, dipole correction) relaxed up to 6 Å on each side of the interface, and the same atoms of each slab alone, for up to three pairs of endings. The values are those of the pair with the highest work of separation less the cost of its two cuts, which is the potential's less what the bare slabs gain in DFT. Band edges are those of the unstrained bulk crystals in HSE06, plus any spin–orbit shift, lined up by the atoms' potentials in each slab's middle, and followed to the interface along any field there. The spin–orbit shifts of BaZrO₃ and PtAs₂ are from r²SCAN in VASP.", "check_against_measurements": {"summary": "The valence offsets were compared with published measurements on 103 pairs, whatever face was measured, and the conduction offsets on 40, many of them derived from measured gaps. They were 0.91 and 0.93 eV off (root mean square). Half of the valence offsets were within 0.38 eV, but 19 missed by over 1 eV, and the worst by 3.9 eV. Sorted afterwards, those with a face that is said to be made neutral by a partly filled plane, or with a warning of a field, did no better than predicting no change, and those with a gap of over 6 eV were about 1.2 eV off. The work and the dipole are unchecked. About a fifth of the library was added after this comparison: most of its magnets, ordered alloys and semimetals, every crystal of over 24 atoms, and those with Pr, Nd or a noble gas.", "properties": {"valence offset": {"bar": "missed, with a mean error in a change of 0.92 eV, against a bar of 0.35 and 1.76 for predicting no change", "least_change_taken_as_resolved": "0.95 eV"}, "conduction offset": {"bar": "missed, with a mean error in a change of 0.70 eV, against a bar of 0.35 and 1.42 for predicting no change", "least_change_taken_as_resolved": "0.95 eV"}}}, "warnings": ["Nothing tests how far the two crystals would react in time, or whether this interface could be grown. Other faces, endings or oxygen contents can give very different values."], "caution": "Some of these results are doubtful; see the notes after them.", "substrate": {"formula": "BaZrO3", "space_group": "Pm-3m", "lattice_lengths_A": [4.195, 4.195, 4.195], "face": "(100)", "cells_in_the_ending": 1, "outer_planes_before_relaxing": "ZrO₂, BaO at 2.1 Å", "on_the_relaxed_bare_face": "each element's outermost atom lies at a depth of 0.0 Å for O, 0.0 Å for Zr and 1.9 Å for Ba", "hse06_gap_eV": 4.68, "r2scan_rvv10_gap_without_spin_orbit_coupling_eV": 3.74, "spin_orbit_coupling_included": true, "bare_ionisation_energy_eV": 6.45, "bare_electron_affinity_eV": 1.77}, "film": {"formula": "PtAs2", "space_group": "Pa-3", "lattice_lengths_A": [5.996, 5.996, 5.996], "face": "(100)", "cells_in_the_ending": 1, "outer_planes_before_relaxing": "As₂, Pt₂ at 0.7 Å, As₂ at 1.4 Å, As₂ at 3.0 Å", "on_the_relaxed_bare_face": "each element's outermost atom lies at a depth of 0.0 Å for As and 0.9 Å for Pt", "note": "The lattice lengths are the unstrained crystal's, and the bare levels the strained film's.", "hse06_gap_eV": 0.64, "r2scan_rvv10_gap_without_spin_orbit_coupling_eV": 0.44, "spin_orbit_coupling_included": true, "bare_ionisation_energy_eV": 5.6, "bare_electron_affinity_eV": 4.96}, "fit": "1 cell of PtAs₂(100) on 2 of BaZrO₃(100), with [001] along [011], in 35.2 Å² and 98 atoms; the film is strained by −1.1% and −1.1% in the plane and +0.7% along its normal", "values": {"valence_offset_eV": 2.74, "conduction_offset_eV": -1.29, "work_of_separation_J_per_m2": 0.81, "shortest_distance_across_A": 1.85, "interface_dipole_eV": 1.9, "alignment": "straddling (type I), with the lower conduction edge in PtAs₂ and the higher valence edge in PtAs₂"}, "standard_errors": {}, "definitions": {"valence_offset_eV": "The film's valence edge less the substrate's.", "conduction_offset_eV": "The film's conduction edge less the substrate's.", "work_of_separation_J_per_m2": "The energy to part the interface into two relaxed slabs, with the film still strained.", "shortest_distance_across_A": "The shortest distance between an atom of the substrate and one of the film.", "interface_dipole_eV": "How far joining raises the film's levels against the substrate's, from where a common vacuum level puts them."}, "search": ["the learned potential PET-MAD, with D3's dispersion, relaxed 32 placings of 2 pairs of endings, and has a work of separation of 1.10 J/m² for this one", "BaZrO₃ ends, before relaxing and in one cell of its face, in ZrO₂, BaO at 2.1 Å", "PtAs₂ ends, before relaxing and in one cell of its face, in As₂, Pt₂ at 0.7 Å, As₂ at 1.4 Å, As₂ at 3.0 Å"], "other_endings": ["in the same DFT with BaZrO₃ ending in BaO, ZrO₂ at 2.1 Å, which ranks 0.20 J/m² behind: valence offset +3.06 eV, conduction offset −0.98 eV, dipole +3.88 eV and work of separation 0.60 J/m², with a bare ionisation energy of 4.78 eV for BaZrO₃ and As–O nearest across (its joined cell's furthest atom, of O, moved 0.38 Å; less sure, for next to no gap in the joined cell and states deep in a bare slab's gap)"], "bonding": "shortest distance across 1.85 Å (As–O, the film's atom first); contacts within 1.17 times their covalent radii and 0.7 Å of both atoms' shortest: As–O 2.8 per nm² at 1.85 Å, As–Zr 2.8 per nm² at 2.98 Å, Pt–Zr 5.7 per nm² at 2.98–3.15 Å", "structure": {"cell_A": [[4.195, 4.195, 0.0], [-4.195, 4.195, 0.0], [0.0, 0.0, 57.6]], "symbols": "Ba O Zr O O Ba O Zr O O Ba O Zr O O Ba O Zr O O Ba O Zr O O Ba O Zr O O Ba O Zr O O Ba O Zr O O Ba O Zr O O Ba O Zr O O As As Pt Pt As As As As Pt Pt As As As As Pt Pt As As As As Pt Pt As As As As Pt Pt As As As As Pt Pt As As As As Pt Pt As As As As Pt Pt As As", "substrate_atoms": 50, "positions_from_the_learned_potential_A": [[-4.19, 4.2, 7.2], [2.09, 2.09, 7.05], [-2.1, 6.29, 9.09], [-0.0, 2.09, 9.12], [-2.1, 4.19, 9.12], [0.0, 8.39, 11.26], [-2.1, 6.29, 11.24], [2.1, 2.1, 13.33], [0.0, 2.1, 13.33], [-2.1, 4.19, 13.33], [0.0, 0.0, 15.43], [2.1, 2.1, 15.43], [2.1, 2.1, 17.52], [0.0, 2.1, 17.52], [-2.1, 4.19, 17.52], [0.0, 0.0, 19.62], [2.1, 2.1, 19.62], [2.08, 2.09, 21.71], [0.0, 2.13, 21.61], [-2.13, 4.19, 21.66], [-0.0, 0.04, 23.81], [1.87, 2.03, 23.82], [-1.97, 6.29, 25.85], [-0.0, 1.79, 26.25], [-1.98, 4.17, 25.74], [0.01, 4.2, 7.2], [2.09, 6.29, 7.05], [-2.1, 2.1, 9.09], [-0.0, 6.29, 9.12], [2.1, 4.19, 9.12], [0.0, 4.19, 11.26], [2.1, 6.29, 11.24], [2.1, 6.29, 13.33], [0.0, 6.29, 13.33], [2.1, 4.19, 13.33], [0.0, 4.19, 15.43], [2.1, 6.29, 15.43], [2.1, 6.29, 17.52], [0.0, 6.29, 17.52], [2.1, 4.19, 17.52], [0.0, 4.19, 19.62], [2.1, 6.29, 19.62], [-2.08, 2.1, 21.71], [0.0, 6.26, 21.81], [2.13, 4.19, 21.71], [0.0, 4.17, 23.78], [-1.87, 2.14, 23.82], [1.99, 6.29, 25.85], [0.0, 6.35, 25.51], [2.07, 4.15, 25.52], [-1.08, 6.81, 50.55], [-2.13, 3.67, 50.55], [-0.1, 4.73, 49.73], [-0.02, 0.46, 49.74], [1.08, 2.6, 49.25], [2.05, 5.83, 49.25], [-0.07, 7.9, 47.52], [-1.05, 4.68, 47.52], [-2.17, 2.58, 46.85], [2.02, 2.58, 46.85], [-0.07, 1.47, 46.14], [0.92, 4.68, 46.14], [-1.19, 6.79, 44.54], [-2.16, 3.55, 44.54], [-0.06, 4.68, 43.83], [-0.06, 0.49, 43.83], [1.07, 2.58, 43.12], [2.04, 5.81, 43.12], [-0.06, 7.91, 41.52], [-1.03, 4.68, 41.52], [-2.16, 2.59, 40.81], [2.04, 2.59, 40.81], [-0.06, 1.46, 40.1], [0.91, 4.69, 40.1], [-1.19, 6.79, 38.51], [-2.16, 3.55, 38.5], [-0.06, 4.68, 37.79], [-0.06, 0.49, 37.79], [1.07, 2.58, 37.08], [2.04, 5.81, 37.08], [-0.06, 7.91, 35.48], [-1.03, 4.68, 35.49], [-2.16, 2.59, 34.77], [2.04, 2.59, 34.78], [-0.06, 1.46, 34.06], [0.91, 4.69, 34.06], [-1.19, 6.79, 32.46], [-2.17, 3.56, 32.47], [-0.08, 4.69, 31.78], [-0.06, 0.49, 31.74], [1.05, 2.6, 31.08], [2.02, 5.8, 31.1], [-0.0, 7.91, 29.31], [-1.01, 4.75, 29.39], [-2.08, 2.62, 28.85], [2.09, 2.66, 28.78], [0.01, 1.7, 28.11], [1.04, 4.76, 28.13]], "relaxed_positions_A": [[-4.19, 4.2, 7.2], [2.09, 2.09, 7.05], [-2.1, 6.29, 9.09], [-0.0, 2.09, 9.12], [-2.1, 4.19, 9.12], [0.0, 8.39, 11.26], [-2.1, 6.29, 11.24], [2.1, 2.1, 13.33], [0.0, 2.1, 13.33], [-2.1, 4.19, 13.33], [0.0, 0.0, 15.43], [2.1, 2.1, 15.43], [2.1, 2.1, 17.52], [0.0, 2.1, 17.52], [-2.1, 4.19, 17.52], [0.0, 0.0, 19.62], [2.1, 2.1, 19.62], [2.08, 2.09, 21.72], [0.0, 2.11, 21.61], [-2.11, 4.19, 21.66], [0.01, 0.04, 23.8], [1.86, 2.0, 23.82], [-1.97, 6.34, 25.87], [-0.01, 1.78, 26.32], [-1.97, 4.15, 25.77], [0.01, 4.2, 7.2], [2.09, 6.29, 7.05], [-2.1, 2.1, 9.09], [-0.0, 6.29, 9.12], [2.1, 4.19, 9.12], [0.0, 4.19, 11.26], [2.1, 6.29, 11.24], [2.1, 6.29, 13.33], [0.0, 6.29, 13.33], [2.1, 4.19, 13.33], [0.0, 4.19, 15.43], [2.1, 6.29, 15.43], [2.1, 6.29, 17.52], [0.0, 6.29, 17.52], [2.1, 4.19, 17.52], [0.0, 4.19, 19.62], [2.1, 6.29, 19.62], [-2.08, 2.1, 21.7], [0.0, 6.28, 21.82], [2.12, 4.19, 21.72], [0.01, 4.19, 23.78], [-1.85, 2.13, 23.81], [2.02, 6.33, 25.82], [0.01, 6.34, 25.53], [2.06, 4.13, 25.51], [-1.18, 6.81, 50.59], [-2.23, 3.67, 50.59], [-0.2, 4.73, 49.77], [-0.12, 0.46, 49.77], [0.98, 2.6, 49.28], [1.95, 5.83, 49.28], [-0.17, 7.9, 47.56], [-1.14, 4.68, 47.55], [-2.26, 2.58, 46.88], [1.93, 2.58, 46.88], [-0.16, 1.47, 46.18], [0.82, 4.68, 46.18], [-1.29, 6.79, 44.58], [-2.26, 3.55, 44.58], [-0.16, 4.68, 43.87], [-0.16, 0.49, 43.87], [0.97, 2.58, 43.16], [1.94, 5.81, 43.16], [-0.15, 7.91, 41.56], [-1.12, 4.68, 41.56], [-2.25, 2.59, 40.85], [1.94, 2.59, 40.85], [-0.16, 1.46, 40.14], [0.81, 4.69, 40.14], [-1.29, 6.79, 38.54], [-2.26, 3.55, 38.54], [-0.16, 4.68, 37.83], [-0.16, 0.49, 37.83], [0.97, 2.58, 37.12], [1.94, 5.81, 37.12], [-0.15, 7.91, 35.52], [-1.12, 4.68, 35.52], [-2.25, 2.59, 34.81], [1.94, 2.59, 34.81], [-0.16, 1.46, 34.1], [0.81, 4.69, 34.1], [-1.28, 6.81, 32.5], [-2.24, 3.58, 32.5], [-0.15, 4.71, 31.82], [-0.14, 0.52, 31.78], [0.98, 2.63, 31.11], [1.95, 5.79, 31.14], [0.02, 7.97, 29.38], [-0.97, 4.81, 29.39], [-2.06, 2.69, 28.91], [2.14, 2.7, 28.8], [0.05, 1.74, 28.17], [1.13, 4.8, 28.21]], "largest_force_eV_per_A": 0.064}, "notes_on_the_results": {"warnings": ["Alone, the slab of PtAs₂ has states deep in its gap, as a face that isn't fully reconstructed does. Its bare levels, the dipole and the work may therefore be far from a real surface's, and so may the line-up where the crystals hardly bond.", "The joined cell has next to no gap in r²SCAN, so the offsets depend on how the states there are filled.", "The comparison with measurements had no search of the whole zone, and took every spin–orbit shift from r²SCAN, so it doesn't test how the edges of PtAs₂ are found here."]}, "run_times": ["structure search with the learned potential PET-MAD and D3 (98 atoms): 216 s on 16 vCPUs (Intel Xeon).", "r²SCAN+rVV10 potentials and edges of a bulk crystal in our DFT code, 2 runs (5 to 12 atoms): 5 to 6 s each on 16 vCPUs (AMD EPYC).", "HSE06 band edges of a bulk crystal in our DFT code, 2 runs (5 to 12 atoms): 5 to 10 s each on 16 vCPUs (AMD EPYC).", "r²SCAN+rVV10 relaxation of a slab in our DFT code, 5 runs (48 to 98 atoms): 33 to 1,033 s each on 16 vCPUs (AMD EPYC, Intel Xeon).", "r²SCAN+rVV10 single point of a slab in our DFT code, 5 runs (48 to 98 atoms): 21 to 269 s each on 16 vCPUs (AMD EPYC, Intel Xeon).", "HSE06 band edges of BaZrO₃, at listed points and over the zone, in our DFT code (5 atoms): 13 s on 16 vCPUs (AMD EPYC).", "HSE06 band edges of PtAs₂, at listed points and over the zone, in our DFT code (12 atoms): 17 s on 16 vCPUs (AMD EPYC)."]}